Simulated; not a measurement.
{"formula": "BaSr4Co2N4", "space_group": "P4/ncc", "property": "orbital make-up of the electronic states", "method": {"name": "r²SCAN, with Löwdin's projections of the states", "program": "our DFT code", "known_error": "In our tests on 61 crystals, our DFT code and VASP agreed within 0.05 eV on a centre and 1 point on a share nine times in ten, but another choice of orbitals often changes a share by 10 to 60% of itself, and typically moves a centre by 0.1 eV, or by 0.3 for an early metal's d and 0.7 for a metal's p."}, "notes": ["Our DFT code projects the states on free atoms' orbitals, made orthogonal by Löwdin's method, and our own script averages over energy, so counts and shares are approximate.", "A shell's centre is the mean energy of the middle 80% of its filled states, over all its element's atoms, and its marks are the means around their 10% and 90% points. Its count includes its share of the bonds, so a formally empty shell has one too.", "What a shell has below the lowest energy that is counted, as in the 2s bands of N, O and F, is left out, so its count can be short.", "Energies are from the valence-band top, and states are counted down to −12 eV, or −17 for Ba 5p. A shell may have gaps between its marks, so its centre is a mean and needn't be a level. Weight in a distant band can pull a mark far out, and the centre too.", "The shares of the highest filled and the lowest empty state are means over any states that are degenerate with them. Those within 0.3 eV can differ, since a flatter band nearby can outweigh that state.", "The rest of the states lies in shells that aren't named, such as most elements' outer s, or in no orbital, as between the atoms. Most metals' empty p shells aren't projected on, so their neighbours' counts and shares take in part of that weight.", "The empty d shells of Ba and Sr are projected on for the shares, and not for the counts.", "The d shells of Ba and Sr are wide enough to take in part of the neighbours' states, so their weight in the filled states can be too high.", "These states are calculated without spin–orbit coupling, which would split Ba 5p.", "The remaining notes are on the crystal's structure and ground state.", "r²SCAN can choose the wrong magnetic order, or give one to a crystal that really has none."], "caution": "The crystal's structure or ground state is in some doubt; see the notes after the results.", "values": {"filled_shells": {"Ba 5p": {"electrons_per_atom": 5.9, "centre_eV": -13.35, "lower_mark_eV": -13.9, "upper_mark_eV": -12.5}, "Co 3d": {"electrons_per_atom": 7.6, "centre_eV": -1.71, "lower_mark_eV": -4.0, "upper_mark_eV": -0.1}, "N 2p": {"electrons_per_atom": 4.6, "centre_eV": -2.16, "lower_mark_eV": -3.9, "upper_mark_eV": -0.7}}, "shares_within_0.3_eV_of_the_valence_band_top_percent": {"Co 3d": 77, "N 2p": 10, "Sr 4d": 7, "Ba 5d": 3, "the rest": 3}, "shares_within_0.3_eV_of_the_conduction_band_bottom_percent": {"Ba 5d": 29, "Sr 4d": 23, "Co 3d": 16, "N 2p": 10, "the rest": 22}, "shares_of_the_highest_filled_state_percent": {"Co 3d": 84, "N 2p": 7, "Sr 4d": 6, "Ba 5d": 1, "the rest": 3}, "shares_of_the_lowest_empty_state_percent": {"Co 3d": 26, "Ba 5d": 25, "Sr 4d": 22, "N 2p": 4, "the rest": 24}}, "structure": {"origin_choice": 2, "cell": {"a": 8.799, "c": 12.404}, "sites": [["Ba", "4c", 0.25, 0.25, 0.1573], ["Sr", "16g", 0.0802, 0.6314, 0.0984], ["Co", "8f", 0.0919, 0.9081, 0.25], ["N", "16g", 0.0576, 0.6354, 0.8887]], "relaxed_in": "r²SCAN", "starting_structure": "a guess, made by putting other elements into another crystal's structure, and relaxing or resizing it with learned potentials"}, "ground_state": {"method": "r²SCAN", "program": "our DFT code", "energy_above_hull_meV_per_atom": 0, "magnetic_order": "antiferromagnetic"}, "notes_on_the_results": {"notes": ["The highest energy at which Ba 5p holds most of the states is −13.49 eV, with no empty range between that and the next filled states.", "The remaining notes are on the crystal's structure and ground state.", "Without a U, the gap in r²SCAN of a compound with moments on an open d shell can be several times too narrow."]}, "run_times": {"this_property": ["Our DFT code, r²SCAN single point with density of states, 2 runs (44 atoms, 48 k-points, 245-point k-mesh for the density of states, spin-polarised): 5.8 to 15 min each on 16 vCPUs.", "Of these, the runs added for the analysis of the shells (methods run: r²SCAN) used 4.0 vCPU-hours.", "Of these, the runs added for the analysis of the band edges (methods run: r²SCAN) used 93 vCPU-minutes.", "A calculation may also rest on runs that weren't added for it."]}}